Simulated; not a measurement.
{"property": "migration barrier, by several methods", "host": "InP", "host_structure": "zinc-blende", "defect": "interstitial Ge", "charge": 2, "unpaired_electrons": 0, "definition": "The highest point of the lowest path that was found on which the guest can travel without end in at least one direction, counted from the defect's lowest form (a form is a relaxed local minimum), at a fixed charge and spin. As for diffusion in equilibrium, the path needn't pass through that form, though a guest that starts there has to get out of it first. The guest may take a host atom's site while that atom stays beside it (within 3.3 Å for the lowest form, unless the path has a lower one, and about 4.7 Å on the way, or 0.3 Å more in the larger cell). It leaves out the energy to form the defect, and any trapping at others. That path is r²SCAN's, for travel in all three dimensions. A rough first look in r²SCAN tried the charges +4, +2 and 0. This one was taken as the lowest of those over part of the gap. It needn't be the stable one at a given Fermi level.", "in_every_method": "The structures are r²SCAN's, in fixed supercells on the host's r²SCAN lattice, and the other methods' values are at those. A method shares the doubts of those that it builds on. There is no zero-point, thermal or spin–orbit term, and the two functionals have no added dispersion term. The values are for supercells with no spin polarisation, and a state with opposite moments on two parts of the defect can be lower. A charged cell has a uniform background, and no correction, which would nearly cancel in a barrier.", "check_against_measurements": "The measured barriers were of guests and vacancies, mostly in silicon, all under 2.1 eV, and none of a halogen. RPA+ and CCSD(T) came no nearer than r²SCAN. The search can miss a lower form or path, which no later method would mend, and a measured barrier can include trapping or be along a harder direction.", "methods": [{"method": "r²SCAN", "program": "dft", "how": "Plane-wave PAW DFT, on the host's r²SCAN lattice, with the supercell fixed and all atoms free. Forms were relaxed from many starts and joined by climbing-image elastic bands, in r²SCAN at 420 eV, in 64 sites with 2×2×2 k-points. The search then went on from its low forms and hops in 216 sites with one mean-value k-point. In all it took 65 relaxations and 40 bands in r²SCAN. r²SCAN's barrier is from single points on the deciding structures, at 520 eV with 2×2×2 k-points. Those runs were made earlier, and aren't among the times below.", "known_error": "It missed 20 measured barriers in covalent semiconductors by 0.11 eV on average (at worst 0.75 too low).", "barrier_eV": 1.29}, {"method": "HSE06", "program": "dft", "how": "r²SCAN's value, plus the change from r²SCAN to HSE06 in self-consistent single points, in 64 sites at 520 eV with 2×2×2 k-points.", "known_error": "It missed 20 measured barriers in covalent semiconductors by 0.14 eV on average (at worst 0.76 too low).", "barrier_eV": 1.37}, {"method": "RPA+ on r²SCAN's orbitals", "program": "dft", "how": "r²SCAN's value, plus the change from r²SCAN to exact exchange with random-phase correlation and a local short-range correction, evaluated once on r²SCAN's orbitals. That is for the whole cell of 64 sites at 500 eV, without the cores' correlation, at the one k-point (½, ½, 0).", "known_error": "It missed 19 measured barriers in covalent semiconductors by 0.11 eV on average (at worst 0.78 too low). Another k-point moved its change by up to 0.24 eV in a test with a small gap, and by 0.03 or less in four others.", "barrier_eV": 1.26, "each_run_with_its_scf": ["21.7 minutes on 32 vCPUs, with 20 GiB", "20.3 minutes on 32 vCPUs, with 20 GiB"]}, {"method": "RPA+ on HSE06's orbitals", "program": "dft", "how": "HSE06's value, plus the change from HSE06 to exact exchange with random-phase correlation and a local short-range correction, evaluated once on HSE06's orbitals. That is for the whole cell of 64 sites at 500 eV, without the cores' correlation, at the one k-point (½, ½, 0).", "known_error": "It missed 20 measured barriers in covalent semiconductors by 0.11 eV on average (at worst 0.77 too low). Other k-points moved its change by up to 0.05 eV in five hops in Si and Ge.", "barrier_eV": 1.27, "each_run_with_its_scf": ["25.5 minutes on 32 vCPUs, with 27 GiB", "27.5 minutes on 32 vCPUs, with 27 GiB"]}, {"method": "CCSD(T) embedded in RPA+", "program": "dft", "how": "The value in RPA+ on HSE06's orbitals, plus the change when coupled cluster with singles, doubles and perturbative triples replaces it for 44 electrons on and around 1 Ge and 4 P, in the same cell and at the same k-point. It keeps about 8 to 11 virtual natural orbitals for each occupied one, with an MP2 correction for more. The rest of the crystal stays in RPA+.", "known_error": "It missed 20 measured barriers in covalent semiconductors by 0.11 eV on average (at worst 0.73 too low). A larger region or more virtual orbitals moved it by up to 0.03 eV in five simple closed-shell hops.", "barrier_eV": 1.3, "each_run_with_its_scf_and_rpa": ["51.9 minutes on 32 vCPUs, with 40 GiB", "53.5 minutes on 32 vCPUs, with 40 GiB"]}], "warnings_in_those_runs": {"correlation_precision": "With these settings, the correlated method runs partly below double precision."}, "structures": {"about": "r²SCAN's places in the smaller cell, in Å, of the atoms near the change, at the minimum and then at the saddle, where like atoms are paired by nearness. The saddle needn't lie beside the minimum, so the arrows needn't show a single hop, and an atom's periodic image may be nearer to the guest than the place that is shown. A star marks CCSD(T)'s region.", "unit_cell_ang": [[5.907, 0.0, 0.0], [0.0, 5.907, 0.0], [0.0, 0.0, 5.907]], "supercell_ang": [[0.0, 0.0, 11.814], [11.814, 0.0, 0.0], [0.0, 11.814, 0.0]], "atoms": ["Ge* 0.00 0.00 0.00 → -0.67 -0.67 -0.66", "P* 1.46 -1.47 -1.46 → 1.49 -1.51 -1.50", "P* -1.46 1.47 -1.46 → -1.51 1.49 -1.50", "P* -1.47 -1.46 1.47 → -1.51 -1.51 1.50", "P* 1.46 1.46 1.48 → 1.47 1.47 1.48", "In 0.00 0.00 -3.12 → 0.09 0.10 -3.28", "In 0.00 -3.12 0.01 → 0.09 -3.29 0.11", "In -3.12 0.01 0.01 → -3.29 0.10 0.11", "In 3.12 0.00 0.02 → 2.97 0.01 0.02", "In 0.00 3.12 0.01 → 0.01 2.97 0.02", "In -0.01 0.00 3.12 → 0.01 0.01 2.98"]}, "run_times": ["r²SCAN single point, in the DFT code, 2 runs (65 atoms): 24 to 25 s each on 16 vCPUs (AMD EPYC).", "HSE06 single point, in the DFT code, 2 runs (65 atoms): 157 to 199 s each on 16 vCPUs (AMD EPYC).", "RPA+ single point on r²SCAN's orbitals, in the DFT code, 2 runs (65 atoms): 1,221 to 1,302 s each on 32 vCPUs (AMD EPYC).", "RPA+ single point on HSE06's orbitals, in the DFT code, 2 runs (65 atoms): 1,531 to 1,651 s each on 32 vCPUs (AMD EPYC).", "CCSD(T) within RPA+ single point on HSE06's orbitals, in the DFT code, 2 runs (65 atoms): 3,118 to 3,212 s each on 32 vCPUs (AMD EPYC)."]}